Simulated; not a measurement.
{"formula": "YSi3N5", "space_group": "P2_12_12_1", "property": "band gap", "method": {"name": "HSE06, without phonons or spin–orbit coupling, but for the values that name the coupling", "program": "dft"}, "notes": ["HSE06's band edges were sought on its k-mesh, at points where the ground state's bands lie at or near their edges, and where its own levels pointed to a narrower gap. So a place that symmetry doesn't fix is usually taken from those bands, and is only rough.", "Coordinates of k are in the reciprocal axes of the conventional cell."], "structure": {"cell": {"a": 4.715, "b": 7.74, "c": 11.158}, "sites": [["Y", "4a", 0.0034, 0.0536, 0.3201], ["Si", "4a", 0.004, 0.7914, 0.5824], ["Si", "4a", 0.0318, 0.6627, 0.8354], ["Si", "4a", 0.0411, 0.9634, 0.0399], ["N", "4a", 0.0781, 0.8431, 0.9162], ["N", "4a", 0.1812, 0.8819, 0.1693], ["N", "4a", 0.183, 0.7045, 0.6994], ["N", "4a", 0.2048, 0.4782, 0.9002], ["N", "4a", 0.2275, 0.1453, 0.9839]], "relaxed_in": "r²SCAN", "starting_structure": "a guess, made by putting other elements into another crystal's structure, and relaxing or resizing it with learned potentials"}, "values": {"band_gap_eV": 5.14, "gap_type": "indirect, but nearly direct", "valence_top_at": "Γ", "conduction_bottom_at": "near k = (0.33, 0, 0)", "least_direct_gap_eV": 5.16, "least_direct_gap_at": "near k = (0.29, 0, 0)", "band_gap_with_spin_orbit_eV": 5.14}, "ground_state": {"method": "r²SCAN", "program": "dft", "energy_above_hull_meV_per_atom": 31, "band_gap_eV": 4.32, "magnetic_order": "none"}, "notes_on_the_results": {"notes": ["Spin–orbit coupling doesn't change the gap in r²SCAN on this structure, and so is taken not to change HSE06's."], "on_the_method": {"known_error": "In our tests on crystals other than halides to which it gave 4 to 6 eV, HSE06 missed 14 measured band gaps by 0.4 eV on average, nearly always too narrow, and 28 edges of absorption by as much, either way."}}, "run_times": {"this_property": ["HSE06 single point with band energies (36 atoms, 18 k-points, bands at 6 k-points): 1.9 min on 16 vCPUs (AMD EPYC).", "r²SCAN+SOC single point with band energies (36 atoms, 30 k-points, with a search for the band edges over many further k-points): 16 min on 16 vCPUs (AMD EPYC).", "Together these used 4.7 vCPU-hours.", "Of these, the runs added for a study of the band edges with spin–orbit coupling (methods run: r²SCAN+SOC) used 4.2 vCPU-hours.", "A calculation may also rest on runs that weren't added for it."]}}